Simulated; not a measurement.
{"series": "The (100) films of Mo (bcc), with Cl on the upper face", "what_changes": "the thickness", "about": "These values are gathered from the members' own records, and the series may have further members that aren't given here. A pair of members is compared in the methods that have both. The methods disagree on it if two put it in opposite orders, each by more than any stated margin, and it's otherwise too close to tell if one is within that margin. Signs are counted likewise. A percentage is null where the mean size is within the margin. Agreement between methods doesn't show that they're right.", "quantities": [{"quantity": "the ballistic conductance per area along [001], in 1/(fΩ m²)", "methods_and_checks": ["Plane-wave DFT in VASP, for perfect, free-standing cuts through the crystal, relaxed in r²SCAN, and scaled to each other method's lattice. The cover has one atom in each repeat of the bare film, or 10.1 per nm². It's perfectly ordered, so it changes the bands but scatters nothing. Its atoms lie 3.2 Å apart, in rows that are 3.2 Å apart and run at 0° to [001] and 45° to [011]. Sizes are nominal. The ballistic conductance counts the open channels at 300 K, and isn't a resistivity. It hasn't been checked against measurements."], "members": [{"member": "0.63 nm, of Mo4Cl", "note": "Cl atoms this close in their rows probably repel one another, so they bind more weakly than in a sparser cover, and their overlap may be much of the change in conductance. Of the bare film. It has moments in r²SCAN, unlike the bulk in these runs. r²SCAN tends to overestimate a metal's moments, so they may be too large or spurious. Of the bare film. The methods differ by over half on the largest moment, which is part of their spread.", "r²SCAN": 0.616, "PBEsol": 0.604, "RPBE": 0.59}, {"member": "1.10 nm, of Mo7Cl", "note": "The largest moment in r²SCAN was 0.45 μB in the relaxation, and 0.00 μB in a final run from those moments, with a narrower smearing and denser k-points, so the moments are unsure. Cl atoms this close in their rows probably repel one another, so they bind more weakly than in a sparser cover, and their overlap may be much of the change in conductance. In r²SCAN a start from larger moments didn't settle or gave no result. Of the bare film. It has moments in r²SCAN, unlike the bulk in these runs. r²SCAN tends to overestimate a metal's moments, so they may be too large or spurious. Of the bare film. The methods differ by over half on the largest moment, which is part of their spread.", "r²SCAN": 0.858, "PBEsol": 0.931, "RPBE": 0.87}], "agreement": {"margin": 0.04, "all methods": {"on_each_member's_sign": {"agree": 2, "disagree": 0}, "on_each_pair's_order": {"agree": 1, "disagree": 0}}, "PBEsol against r²SCAN": {"on_each_member's_sign": {"agree": 2, "disagree": 0}, "on_each_pair's_order": {"agree": 1, "disagree": 0}, "mean_difference": 0.0305, "mean_absolute_difference_as_percent_of_the_mean_size": 5.8, "mean_absolute_difference_in_changes_between_members_as_percent_of_their_mean_size": 35.1}, "RPBE against r²SCAN": {"on_each_member's_sign": {"agree": 2, "disagree": 0}, "on_each_pair's_order": {"agree": 1, "disagree": 0}, "mean_difference": -0.007, "mean_absolute_difference_as_percent_of_the_mean_size": 2.6, "mean_absolute_difference_in_changes_between_members_as_percent_of_their_mean_size": 15.7}}}, {"quantity": "the ballistic conductance per area along [011], in 1/(fΩ m²)", "methods_and_checks": ["Plane-wave DFT in VASP, for perfect, free-standing cuts through the crystal, relaxed in r²SCAN, and scaled to each other method's lattice. The cover has one atom in each repeat of the bare film, or 10.1 per nm². It's perfectly ordered, so it changes the bands but scatters nothing. Its atoms lie 3.2 Å apart, in rows that are 3.2 Å apart and run at 0° to [001] and 45° to [011]. Sizes are nominal. The ballistic conductance counts the open channels at 300 K, and isn't a resistivity. It hasn't been checked against measurements."], "members": [{"member": "0.63 nm, of Mo4Cl", "note": "Cl atoms this close in their rows probably repel one another, so they bind more weakly than in a sparser cover, and their overlap may be much of the change in conductance. Of the bare film. It has moments in r²SCAN, unlike the bulk in these runs. r²SCAN tends to overestimate a metal's moments, so they may be too large or spurious. Of the bare film. The methods differ by over half on the largest moment, which is part of their spread.", "r²SCAN": 0.653, "PBEsol": 0.689, "RPBE": 0.657}, {"member": "1.10 nm, of Mo7Cl", "note": "The largest moment in r²SCAN was 0.45 μB in the relaxation, and 0.00 μB in a final run from those moments, with a narrower smearing and denser k-points, so the moments are unsure. Cl atoms this close in their rows probably repel one another, so they bind more weakly than in a sparser cover, and their overlap may be much of the change in conductance. In r²SCAN a start from larger moments didn't settle or gave no result. Of the bare film. It has moments in r²SCAN, unlike the bulk in these runs. r²SCAN tends to overestimate a metal's moments, so they may be too large or spurious. Of the bare film. The methods differ by over half on the largest moment, which is part of their spread.", "r²SCAN": 0.797, "PBEsol": 0.885, "RPBE": 0.818}], "agreement": {"margin": 0.03, "all methods": {"on_each_member's_sign": {"agree": 2, "disagree": 0}, "on_each_pair's_order": {"agree": 1, "disagree": 0}}, "PBEsol against r²SCAN": {"on_each_member's_sign": {"agree": 2, "disagree": 0}, "on_each_pair's_order": {"agree": 1, "disagree": 0}, "mean_difference": 0.062, "mean_absolute_difference_as_percent_of_the_mean_size": 8.6, "mean_absolute_difference_in_changes_between_members_as_percent_of_their_mean_size": 36.1}, "RPBE against r²SCAN": {"on_each_member's_sign": {"agree": 2, "disagree": 0}, "on_each_pair's_order": {"agree": 1, "disagree": 0}, "mean_difference": 0.0125, "mean_absolute_difference_as_percent_of_the_mean_size": 1.7, "mean_absolute_difference_in_changes_between_members_as_percent_of_their_mean_size": 11.8}}}, {"quantity": "the adsorption energy over half a molecule, in eV", "methods_and_checks": ["Plane-wave DFT in VASP, for perfect, free-standing cuts through the crystal, relaxed in r²SCAN, and scaled to each other method's lattice. The cover has one atom in each repeat of the bare film, or 10.1 per nm². It's perfectly ordered, so it changes the bands but scatters nothing. Its atoms lie 3.2 Å apart, in rows that are 3.2 Å apart and run at 0° to [001] and 45° to [011]. Sizes are nominal. The ballistic conductance counts the open channels at 300 K, and isn't a resistivity. It hasn't been checked against measurements."], "members": [{"member": "0.63 nm, of Mo4Cl", "note": "Cl atoms this close in their rows probably repel one another, so they bind more weakly than in a sparser cover, and their overlap may be much of the change in conductance. Of the bare film. It has moments in r²SCAN, unlike the bulk in these runs. r²SCAN tends to overestimate a metal's moments, so they may be too large or spurious. Of the bare film. The methods differ by over half on the largest moment, which is part of their spread.", "r²SCAN": -2.92, "PBEsol": -2.82, "RPBE": -2.34}, {"member": "1.10 nm, of Mo7Cl", "note": "The largest moment in r²SCAN was 0.45 μB in the relaxation, and 0.00 μB in a final run from those moments, with a narrower smearing and denser k-points, so the moments are unsure. Cl atoms this close in their rows probably repel one another, so they bind more weakly than in a sparser cover, and their overlap may be much of the change in conductance. In r²SCAN a start from larger moments didn't settle or gave no result. Of the bare film. It has moments in r²SCAN, unlike the bulk in these runs. r²SCAN tends to overestimate a metal's moments, so they may be too large or spurious. Of the bare film. The methods differ by over half on the largest moment, which is part of their spread.", "r²SCAN": -2.94, "PBEsol": -2.83, "RPBE": -2.36}], "agreement": {"margin": 0.03, "all methods": {"on_each_member's_sign": {"agree": 2, "disagree": 0}, "on_each_pair's_order": {"agree": 0, "disagree": 0, "too_close_to_tell": 1}}, "PBEsol against r²SCAN": {"on_each_member's_sign": {"agree": 2, "disagree": 0}, "on_each_pair's_order": {"agree": 0, "disagree": 0, "too_close_to_tell": 1}, "mean_difference": 0.105, "mean_absolute_difference_as_percent_of_the_mean_size": 3.6, "mean_absolute_difference_in_changes_between_members_as_percent_of_their_mean_size": null}, "RPBE against r²SCAN": {"on_each_member's_sign": {"agree": 2, "disagree": 0}, "on_each_pair's_order": {"agree": 0, "disagree": 0, "too_close_to_tell": 1}, "mean_difference": 0.58, "mean_absolute_difference_as_percent_of_the_mean_size": 19.8, "mean_absolute_difference_in_changes_between_members_as_percent_of_their_mean_size": null}}}]}